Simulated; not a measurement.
{"series": "Ordered monolayers: R = phenyl; bare β-Ga₂O₃(010), rebuilt into ridges; 4.37 molecules per nm²", "what_changes": "the head", "about": "These values are gathered from the members' own records, and the series may have further members that aren't given here. A pair of members is compared in the methods that have both. The methods disagree on it if two put it in opposite orders, each by more than any stated margin, and it's otherwise too close to tell if one is within that margin. Signs are counted likewise. A percentage is null where the mean size is within the margin. Agreement between methods doesn't show that they're right.", "quantities": [{"quantity": "the energy of the equation, per molecule, in eV", "methods_and_checks": ["Plane-wave PAW DFT in VASP 6.6.1, at 0 K with no vibrations. rev-vdW-DF2 relaxed the structures, and r²SCAN+rVV10, optB88-vdW and BEEF-vdW are single points on those. These calculations missed our marks against measured monolayers, as their changes of work function are off by 69 to 87%, mostly too negative, and their energies are unchecked. A second, harder search of 55 random layers found a packing over 0.1 eV lower for 3 of them, by up to 0.3 eV (16%). It moved their changes of work function, which depend strongly on the packing, by about 0.14 eV (12%) on average, and by up to 1.6 eV."], "members": [{"member": "R–COOH → RCOO* + H*"}, {"member": "R–NH₂ → RNH₂*", "note": "Not every molecule has a bond to the face, going by distances.", "rev-vdW-DF2": -1.32, "r²SCAN+rVV10": -1.51, "optB88-vdW": -1.53, "BEEF-vdW": -0.93}, {"member": "R–OH → RO* + H*", "note": "One of the face's O has moved by 3.2 Å under the layer, and the values include that change of the face.", "rev-vdW-DF2": -1.79, "r²SCAN+rVV10": -2.06, "optB88-vdW": -2.01, "BEEF-vdW": -1.48}, {"member": "R–PO(OH)₂ → RPO₃H* + H*", "note": "Protons moved as it relaxed. In each cell the molecules have given 6 to the face, where by the equation they give 3. The values are of the relaxed structure. One of the face's O has moved by 3.0 Å under the layer, and the values include that change of the face.", "rev-vdW-DF2": -3.06, "r²SCAN+rVV10": -3.53, "optB88-vdW": -3.38, "BEEF-vdW": -2.36}, {"member": "R–SH → RS* + H*", "note": "One of the face's O has moved by 3.2 Å under the layer, and the values include that change of the face.", "optB88-vdW": -2.14, "BEEF-vdW": -1.57}, {"member": "R–SO₃H → RSO₃* + H*", "rev-vdW-DF2": -2.39, "r²SCAN+rVV10": -2.78, "optB88-vdW": -2.7, "BEEF-vdW": -1.92}]}, {"quantity": "the change of work function, in eV", "methods_and_checks": ["Plane-wave PAW DFT in VASP 6.6.1, at 0 K with no vibrations. rev-vdW-DF2 relaxed the structures, and r²SCAN+rVV10, optB88-vdW and BEEF-vdW are single points on those. These calculations missed our marks against measured monolayers, as their changes of work function are off by 69 to 87%, mostly too negative, and their energies are unchecked. A second, harder search of 55 random layers found a packing over 0.1 eV lower for 3 of them, by up to 0.3 eV (16%). It moved their changes of work function, which depend strongly on the packing, by about 0.14 eV (12%) on average, and by up to 1.6 eV."], "members": [{"member": "R–COOH → RCOO* + H*"}, {"member": "R–NH₂ → RNH₂*", "note": "Not every molecule has a bond to the face, going by distances."}, {"member": "R–OH → RO* + H*", "note": "One of the face's O has moved by 3.2 Å under the layer, and the values include that change of the face."}, {"member": "R–PO(OH)₂ → RPO₃H* + H*", "note": "Protons moved as it relaxed. In each cell the molecules have given 6 to the face, where by the equation they give 3. The values are of the relaxed structure. One of the face's O has moved by 3.0 Å under the layer, and the values include that change of the face."}, {"member": "R–SH → RS* + H*", "note": "One of the face's O has moved by 3.2 Å under the layer, and the values include that change of the face.", "rev-vdW-DF2": -2.2, "r²SCAN+rVV10": -2.25, "optB88-vdW": -2.21, "BEEF-vdW": -2.17}, {"member": "R–SO₃H → RSO₃* + H*", "rev-vdW-DF2": -2.95, "r²SCAN+rVV10": -3.0, "optB88-vdW": -2.96, "BEEF-vdW": -2.88}]}]}